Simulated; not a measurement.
{"reaction": "Si(CH3)2(N(CH3)2)2 + Si(O)(OSiH3)3 → Si(CH3)2(N(CH3)2)(N(CH2)(CH3)) + Si(OH)(OSiH3)3", "site": "Si(O)(OSiH3)3 stands for a non-bridging oxygen, which is an Si–O radical. The surface is silica.", "what": "Abstraction. It breaks C–H, and makes O–H.", "about": "In area-selective deposition, unwanted growth often starts at a few sites or flaws of the surface that should stay bare. This is one first reaction at such a site, of a precursor, a fragment of one, an inhibitor, a co-reactant or a by-product. The second reactant is a small molecule that stands for one site of a surface, and its other groups only cap the bonds that would go on into the solid. It's free in the gas, so it lacks the solid's stiffness, crowding and neighbouring sites, and a cap that bends round and binds can set a value or a trend. Each molecule is taken as a monomer, though some dimerise, as many of Al's do. The entropies and rates are those of two free molecules, so they don't give a chance of sticking to a surface. The reaction was listed by rule, so the same pair may react faster in another way, and its molecules may never have been made. A complex may be held by a cap, and needn't be the lowest. Formulas show which atoms were joined at the start, and no multiple bonds.", "method": {"program": "PySCF 2.15.1, in Gaussian basis sets with density fitting. Elements beyond Kr have scalar-relativistic core potentials, and lighter ones no relativity.", "search": "The learned potential OrbMol-v2 searched each molecule's shapes, conformers and spins. It sought the path from random guesses with the bonds half made, and by drawing the free molecules together, and followed each saddle down on both sides. Isomers of one complex are taken to interconvert freely.", "structures": "The lowest few forms of each molecule and the lowest path's saddles were relaxed in ωB97X-D3(BJ), in def2-TZVP with def2-SVP on C and H. So were that path's intermediates, and the reactants' complex and the deepest one where the potential binds them by over 34 kJ/mol, in one whole spin. That functional also gave the harmonic vibrations (by finite differences), the dipoles, the Mayer bond orders and the Hirshfeld charges, whose free atoms are spherical, spin-restricted Hartree–Fock ones.", "energies": "Single points on those structures in def2-TZVPD, with no counterpoise correction. ωB97M-V is the main method, and each molecule has the spin that is lowest in it. Open shells are unrestricted, and so is a singlet saddle, pair's complex or molecule with a partly filled d shell, where ωB97X-D3(BJ) finds that lower. Those states were tested for stability only in that functional, from which the others start. The d⁰ molecules of Cr, Ru and Os were tested too, unless a doubt says otherwise, but are taken as open shells only where all four functionals prefer that by 8 kJ/mol or more, since exact exchange favours it. Other singlet molecules are restricted and untested. r²SCAN has no exact exchange, and usually puts barriers too low. Spin–orbit coupling is left out, but for the levels of free O, OH and halogen atoms, which are from separate first-order PBE0 runs in our DFT code.", "thermal_terms": "Ideal gases at 1 bar, of rigid rotors with unscaled harmonic vibrations, each in one conformer. The entropy of modes under about 100 cm⁻¹ is damped by Grimme's formula. All the methods share these terms.", "rates": "Transition-state theory from the free reactants over each saddle, with Eckart's tunnelling. That is in series with their meeting, as hard spheres 5 Å across, and with the products' parting, by detailed balance with such a meeting (or for a single product, with its falling apart at kT/h). They're forward rates, in the limit of high pressure, with any complex in a steady state. An error of 10 kJ/mol changes one eightfold at 300 °C. The shared entropies' error can be tenfold too, and isn't in the spread."}, "known_errors": ["Against measurements on small molecules, ωB97M-V missed three of our five marks. Its reaction enthalpies are off by 7 kJ/mol on average (8%) in 27 cases with no transition metal, which passed, and by 20 (24%) in 14 with one, which missed. Its 16 rates of abstraction are off threefold on average, which passed. Its 12 other rates are off twentyfold, and their changes between like cases by 106%, which missed. The worst are its only two of transition metals: Ti(NMe2)4 with NH3 is ten million times too slow, for no known reason, and Fe(CO)4 with H2, which changes spin, 20,000 times too fast. Its 20 activation energies are off by 7 kJ/mol (42%), which missed. In that order CCSD(T), which lacks that Ti case, is off by 6%, 16%, elevenfold, eightfold and 21%. Four more cases have no calculated rate. Nearly all the rates are of silanes and germanes, and none is of Mo, W, Ru, Rh or Ir, nor of an exchange between centres, a silylation, an addition to an oxo or a transfer of O.", "In 47 random cases with a rate, most of them small, a separate search from other random starts gave one over ten times higher in 1 (2%), by 300,000 times, and over ten times lower in 2.", "DFT refines only the potential's lowest saddle for a stage, unless that fails. ", "No site's model was checked against a measurement on a surface. So a small difference between two sites may be chance."], "molecules": {"Si(CH3)2(N(CH3)2)2": {"spin": "singlet", "reacting_bonds": ["C–H 1.11 Å, order 0.95"], "charges_e": ["C -0.07"], "dipole_D": 0.1, "symmetry_number": 2}, "Si(O)(OSiH3)3": {"spin": "doublet", "dipole_D": 1.33, "symmetry_number": 1}, "Si(CH3)2(N(CH3)2)(N(CH2)(CH3))": {"spin": "doublet", "dipole_D": 1.29, "symmetry_number": 1}, "Si(OH)(OSiH3)3": {"spin": "singlet", "reacting_bonds": ["O–H 0.96 Å, order 0.93"], "charges_e": ["O -0.31"], "dipole_D": 0.85, "symmetry_number": 1}}, "reaction_enthalpy_at_298_K_kJ_mol": {"ωB97M-V": -130.3, "PW6B95-D3(BJ)": -127.5, "PBE0-D3(BJ)": -128.3, "r²SCAN-D4": -129.4, "range": "2.8 kJ/mol, 2% of their mean size", "signs": "agree"}, "of_which_zero_point_kJ_mol": -5.1, "reaction_entropy_at_298_K_J_mol_K": 3.4, "ωB97M-V_reaction_free_energy_at_1_bar_kJ_mol": {"100 °C": -132.0, "200 °C": -133.3, "300 °C": -134.9, "400 °C": -136.7}, "paths": [{"whole_spin": "doublet", "tries": 76, "path": "The lowest found. A lower one may exist.", "stages": [{"no_barrier": "On the potential the free reactants can fall together into the products' complex with no barrier. ωB97X-D3(BJ) single points at 19 places on that approach, from +5 to -164 kJ/mol over those molecules in their lowest spins, show none over 4 kJ/mol, though one between two of them wouldn't show, and that functional and basis tend to bind more than ωB97M-V does."}], "lowest_complexes_found": [{"what": "the products' complex", "enthalpy_over_the_free_reactants_at_298_K_kJ_mol": {"ωB97M-V": -171.9, "PW6B95-D3(BJ)": -167.8, "PBE0-D3(BJ)": -172.4, "r²SCAN-D4": -172.2, "range": "4.6 kJ/mol, 3% of their mean size", "signs": "agree"}, "entropy_at_298_K_J_mol_K": -208.0, "parting": ["C–H 2.44 Å, order 0.00"], "forming": ["O–H 0.98 Å, order 0.88"], "charge_on_the_first_reactants_atoms_e": 0.3, "spin_on_them": 0.95}]}], "rates": {"no_saddle": "The methods enter only by the reaction's free energy, so their agreement says nothing of the rate's error.", "°C": [100, 200, 300, 400], "log10_rate_constant_cm3_per_molecule_and_s": {"hard spheres": [-9.6, -9.6, -9.5, -9.5]}, "ωB97M-V_log10_chance_per_collision": [0.0, 0.0, 0.0, 0.0], "ωB97M-V_limited_at_300_°C_by": "the reactants' meeting, so this is only a ceiling, and the need to line up can make the real rate far lower"}, "run_times": ["search over shapes, conformers and spins, with the learned potential OrbMol-v2, 2 runs (26 to 27 atoms): 103 to 131 s each on 16 vCPUs (AMD EPYC).", "ωB97X-D3(BJ) relaxations and vibrations, and single points in four functionals, in PySCF, 2 runs (26 to 27 atoms): 2,065 to 2,832 s each on 8 vCPUs (AMD EPYC).", "search over shapes, conformers and spins, with the learned potential OrbMol-v2, 2 runs (17 to 18 atoms): 46 to 70 s each on 4 vCPUs (AMD EPYC, Intel Xeon).", "ωB97X-D3(BJ) relaxations and vibrations, and single points in four functionals, in PySCF, 2 runs (17 to 18 atoms): 841 to 2,027 s each on 16 vCPUs (AMD EPYC, Intel Xeon).", "search for a reaction's path, with the learned potential OrbMol-v2 (44 atoms): 1,668 s on 16 vCPUs (AMD EPYC).", "ωB97X-D3(BJ) single points along a path, in PySCF (44 atoms): 6,237 s on 32 vCPUs (Intel Xeon).", "ωB97X-D3(BJ) relaxation of a complex, its vibrations, and single points in four functionals, in PySCF (44 atoms): 17,403 s on 32 vCPUs (AMD EPYC)."]}